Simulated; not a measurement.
{"property": "ideal tensile strength", "host": "W", "host_structure": "bcc", "load": "tension along [1 0 0]", "guest": "P on 1 of 16 W sites", "cell": "W15P", "series": ["The ideal strength of bcc W in tension along [1 0 0], with a guest on 1 of 16 W sites", "The ideal strength of bcc W in tension along [1 0 0], by its share of P on W sites"], "definition": "The crystal is stretched along [1 0 0], which is z, with its atoms and the other five stresses relaxed. The x axis is along [0 1 0]. The guests form an ordered, neutral superlattice, whether or not so much would dissolve. Its planes of guests can set the peak, so a random solution's strength may be quite different. The ideal strength is the first peak of the true stress against the engineering strain, along a path that keeps the cell's periodicity and the symmetry that the load leaves. It is an upper bound for a crystal with no defects, and real ones usually fail far below it.", "method": "r²SCAN, PBEsol and RPBE each relaxed the crystal and followed its own path, in VASP 6.6.1 (a patched build), in a cell of 16 atoms with 432 k-points and Methfessel–Paxton smearing of 0.2 eV. All values are from plane waves to 600 eV and the PAW datasets W_sv_GW and P_h. Stresses were corrected for the basis's Pulay stress. An optimiser of ours relaxed whatever the load's symmetry leaves free, until what was left should change the stress by about 1% or 0.02 GPa, though a point, even the peak, can be some 6% high where the crystal is about to give way. The highest point was then nudged, within that symmetry, and relaxed again more tightly. A fall of under 2% or 0.12 GPa isn't counted as a peak. The peak is the highest calculated point, so its strain can be off by half a step, and its stress can be about 2% low. The runs had no spin, and at the highest stress a start from parallel moments found no lower state. With no load, the cell was also relaxed from a shake, which found nothing over 0.015 eV lower. The pure host's path, on its own usual k-mesh, was tested near its highest stress, and further back if it was unstable there. The test took the phonons by finite displacements (Phonopy), at the 32 wavevectors of a supercell of 32 atoms with 216 k-points, and long waves in every direction from the elastic constants under that stress. It misses instabilities at other wavevectors, and any that has healed by that strain. Wavevectors are in the conventional cell's reciprocal vectors. There is no spin–orbit coupling, zero-point motion or temperature.", "known_errors": "Values of this sort haven't been checked against measurements. In a sample of cases, a finer k-mesh with less smearing moved most peaks by under 1%, but several metals' by up to 7%. Where a curve pauses, the mesh can also decide whether that pause counts as the first peak, and so change the value severalfold. Single points in a second code, our DFT code, on the same structures gave most peak stresses within 2%, and all over 1 GPa within 6%. A metal's first slope is less certain than its peak. In tests of a metal with a guest, the finer mesh moved changes from the pure host of under 20% by up to 2 percentage points, so a smaller change means little.", "peak_stress_GPa": {"r2SCAN": 25.8, "PBEsol": 24.0, "RPBE": 22.0}, "agreement": "The methods span 3.8 GPa, or 16% of their mean size.", "strain_at_the_peak_percent": {"r2SCAN": 13.9, "PBEsol": 12.5, "RPBE": 13.3}, "how_the_path_ends": {"r2SCAN, PBEsol and RPBE": "The stress passes through a smooth peak."}, "earlier_instability": "Whether a distortion that the path forbids sets in earlier wasn't tested. In r²SCAN, in the pure host, no tested phonon or long wave is clearly unstable at a strain of 12.5%, where the stress is 96% of its highest.", "pure_host_peak_stress_on_the_same_k_points_GPa": {"r2SCAN": 32.3, "PBEsol": 29.8, "RPBE": 27.4}, "change_from_the_pure_host_percent": {"r2SCAN": -20.1, "PBEsol": -19.4, "RPBE": -19.8}, "agreement_on_the_change": "The methods agree on the sign. They span 0.7 percentage points, or 4% of their mean size.", "unstrained_crystal": {"space_group": "Pm-3m (221)", "conventional_cell_to_which_the_indices_refer_as_a_mean_over_the_supercell": {"r2SCAN": {"a_ang": 3.149}, "PBEsol": {"a_ang": 3.137}, "RPBE": {"a_ang": 3.179}}, "volume_that_the_guest_adds_good_to_about_1_r2SCAN_ang3": -4.3, "structure_r2SCAN": {"cell_ang": [[0.0, 6.298, 0.0], [6.298, 0.0, 0.0], [0.0, 0.0, -6.298]], "atoms_ang": ["W 1.567 4.731 -4.731", "W 4.731 1.567 -4.731", "W 0.000 0.000 -3.149", "W 1.567 1.567 -1.567", "W 3.149 0.000 0.000", "W 0.000 3.149 0.000", "W 1.567 1.567 -4.731", "W 3.149 3.149 -3.149", "W 4.731 1.567 -1.567", "W 1.567 4.731 -1.567", "W 3.149 3.149 0.000", "W 4.731 4.731 -4.731", "W 0.000 3.149 -3.149", "W 3.149 0.000 -3.149", "W 4.731 4.731 -1.567", "P 0.000 0.000 0.000"]}}, "path_r2SCAN": {"columns": ["strain_percent", "stress_GPa", "energy_meV_per_atom", "volume_change_percent", "strain_along_x_percent", "strain_along_y_percent", "the_W–W_bond_that_stretches_most_ang"], "rows": ["0.0 | 0.0 | 0.0 | 0.0 | 0.0 | 0.0 | 3.165", "1.0 | 3.5 | 1.7 | 0.4 | -0.3 | -0.3 | 3.195", "2.5 | 8.29 | 10.3 | 1.0 | -0.8 | -0.8 | 3.241", "5.0 | 14.9 | 38.2 | 1.8 | -1.5 | -1.5 | 3.318", "7.5 | 20.0 | 79.4 | 2.6 | -2.3 | -2.3 | 3.395", "10.0 | 23.6 | 130.0 | 3.4 | -3.1 | -3.1 | 3.47", "12.5 | 25.5 | 185.9 | 3.9 | -3.9 | -3.9 | 3.556", "13.9 | 25.8 | 218.8 | 4.0 | -4.4 | -4.4 | 3.616", "15.0 | 25.7 | 243.2 | 4.1 | -4.8 | -4.8 | 3.658", "16.2 | 24.9 | 270.9 | 4.1 | -5.4 | -5.4 | 3.719", "17.5 | 23.9 | 297.4 | 4.1 | -5.9 | -5.9 | 3.773"]}, "path_PBEsol_strain_percent_and_stress_GPa": "0.0 0.0; 1.0 3.34; 2.5 7.94; 5.0 14.3; 7.5 19.3; 10.0 22.6; 12.5 24.0; 15.0 23.4", "path_RPBE_strain_percent_and_stress_GPa": "0.0 0.0; 1.0 3.12; 2.5 7.39; 5.0 13.2; 7.5 17.5; 10.0 20.5; 12.5 21.9; 13.3 22.0; 15.0 21.6; 17.5 19.8", "at_the_highest_stress_r2SCAN": {"space_group": "P4/mmm (123)", "stresses_xx_yy_zz_yz_xz_xy_GPa_tension_positive": [0.0, 0.0, 25.8, 0.0, 0.0, 0.0], "bonds_in_the_cell_with_their_lengths_unstrained_and_here_ang": ["4 W–W: 3.16 to 3.62", "2 W–P: 3.15 to 3.59", "6 W–W: 3.15 to 3.59", "4 W–W: 3.13 to 3.56", "8 W–W: 2.72 to 2.78", "16 W–W: 2.73 to 2.79", "8 W–W: 2.74 to 2.80", "4 more sets", "12 W–W: 3.15 to 3.01", "4 W–P: 3.15 to 3.01", "8 W–W: 3.13 to 2.99"], "structure": {"cell_ang": [[0.0, 6.019, 0.0], [6.019, 0.0, 0.0], [0.0, 0.0, -7.175]], "atoms_ang": ["W 1.496 4.523 -5.395", "W 4.523 1.496 -5.395", "W 0.000 0.000 -3.588", "W 1.496 1.496 -1.780", "W 3.009 0.000 0.000", "W 0.000 3.009 0.000", "W 1.496 1.496 -5.395", "W 3.009 3.009 -3.588", "W 4.523 1.496 -1.780", "W 1.496 4.523 -1.780", "W 3.009 3.009 0.000", "W 4.523 4.523 -5.395", "W 0.000 3.009 -3.588", "W 3.009 0.000 -3.588", "W 4.523 4.523 -1.780", "P 0.000 0.000 0.000"]}}, "run_times": ["r²SCAN relaxation of the crystal, in VASP, 2 runs (1 atoms): 32 to 237 s each on 16 vCPUs (AMD EPYC).", "r²SCAN relaxations of the crystal with its guest, in VASP, 2 runs (16 atoms): 2,335 to 2,637 s each on 32 vCPUs (AMD EPYC).", "r²SCAN relaxations along the path, in VASP, 3 runs (16 atoms): 1,261 to 1,404 s each on 32 vCPUs (AMD EPYC).", "r²SCAN relaxations along the path, in VASP, 2 runs (1 atoms): 268 to 558 s each on 16 vCPUs (AMD EPYC, Intel Xeon).", "r²SCAN phonons and stiffness of the unstrained crystal, in VASP (32 atoms): 3,227 s on 32 vCPUs (AMD EPYC).", "r²SCAN phonons and stiffness of the strained crystal, in VASP (32 atoms): 3,021 s on 32 vCPUs (AMD EPYC).", "r²SCAN single point at the peak, and a trial of moments, in VASP (16 atoms): 1,333 s on 32 vCPUs (AMD EPYC).", "PBEsol relaxation of the crystal, in VASP (16 atoms): 232 s on 32 vCPUs (AMD EPYC).", "PBEsol relaxations along the path, in VASP, 2 runs (16 atoms): 406 to 1,396 s each on 32 vCPUs (AMD EPYC).", "PBEsol relaxation of the crystal, in VASP (1 atoms): 34 s on 16 vCPUs (Intel Xeon).", "PBEsol relaxations along the path, in VASP (1 atoms): 265 s on 16 vCPUs (AMD EPYC).", "RPBE relaxation of the crystal, in VASP (16 atoms): 260 s on 32 vCPUs (AMD EPYC).", "RPBE relaxations along the path, in VASP, 2 runs (16 atoms): 506 to 1,327 s each on 32 vCPUs (AMD EPYC, Intel Xeon).", "RPBE relaxation of the crystal, in VASP (1 atoms): 74 s on 16 vCPUs (AMD EPYC).", "RPBE relaxations along the path, in VASP (1 atoms): 141 s on 16 vCPUs (Intel Xeon)."]}